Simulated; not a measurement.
{"formula": "FrCeAgS3", "space_group": "Cmcm", "property": "Bader charges", "method": {"name": "r²SCAN+rVV10, with Bader's analysis of the density", "program": "our DFT code", "known_error": "In our tests on over 100 crystals, our DFT code's and VASP's mean charges of an element differed by 0.01 e in the median, and by about 0.3 e at most, in perchlorates, where our DFT code's match a calculation with all the electrons."}, "notes": ["A Bader charge is not an oxidation state: in a salt it's usually smaller, and in an alloy it also counts how the atoms share the space.", "Our own script averages the atoms' charges, and gives any maximum of the density on a bond between two like atoms of a non-metal or metalloid to those atoms.", "The values leave out spin–orbit coupling.", "The remaining notes are on the crystal's structure and ground state.", "Nearly all the compounds of Fr from which the hull is built are copies of like elements' compounds, so a missing competing phase is likelier than usual.", "r²SCAN leaves the 4f electron of trivalent Ce at the Fermi level, which can make an insulator a metal. A partly filled 4f shell has several states in r²SCAN, and a calculation can end in one that is up to 0.1 eV per atom above the lowest.", "r²SCAN+rVV10 puts Cu's and Ag's filled d levels too high, so such a compound's gap is typically 0.6 to 1.1 eV too narrow, and can close.", "With spin–orbit coupling a gap in r²SCAN+rVV10 is usually too narrow, so it needn't be nearer the real one than the gap without."], "caution": "The crystal's structure or ground state is in some doubt; see the notes after the results.", "structure": {"cell": {"a": 4.156, "b": 15.364, "c": 10.582}, "sites": [["Fr", "4c", 0, 0.2587, 0.25], ["Ag", "4c", 0, 0.5423, 0.25], ["Ce", "4a", 0, 0, 0], ["S", "4c", 0, 0.9464, 0.25], ["S", "8f", 0, 0.3851, 0.5402]], "relaxed_in": "r²SCAN+rVV10", "starting_structure": "a guess, made by putting other elements into another crystal's structure, with its cell estimated from like compounds, by learned potentials and a fit to DFT's volumes"}, "values": {"mean_charges_e": {"Fr": 0.83, "Ag": 0.3, "Ce": 1.94, "S": -1.02}, "mean_basin_volumes_Å3": {"Fr": 40.5, "Ag": 19.6, "Ce": 18.5, "S": 30.1}}, "ground_state": {"method": "r²SCAN+rVV10", "program": "our DFT code", "energy_above_hull_meV_per_atom": 0, "magnetic_order": "none"}, "notes_on_the_results": {"notes": ["The remaining notes are on the crystal's structure and ground state.", "Its Ce comes out tetravalent, with no moment, which is doubtful in a compound without N, O, F or Cl: in our tests Ce was trivalent in all 30 such compounds that had a gap and a measured structure, though most of their formulas ask for that. So the real crystal, if it exists, may have moments on Ce, and then a narrower gap or none, whatever the method's usual error."]}, "run_times": {"this_property": ["Our DFT code, r²SCAN+rVV10 single point with Bader charges (12 atoms, 120 k-points): 1.9 min on 4 vCPUs (Intel Xeon)."]}}